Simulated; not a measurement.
{"material": "F-43m InSb(110) on Fd-3m La₂Zr₂O₇(110)", "family": "junctions of semiconductors and insulators", "design": {"substrate": "La2Zr2O7", "film": "InSb", "fit": 1}, "method": "One abrupt interface between two stoichiometric slabs in vacuum, at 0 K, with the film strained to the substrate. Indices are on the axes of each space group's standard setting. Each crystal was relaxed beforehand in r²SCAN+rVV10 in VASP. The learned potential PET-MAD ranked its faces and endings, and with D3 chose the arrangement, and but for magnetic metals and some other magnets set the film's thinning and inner displacements and each slab's far face, which DFT holds as they are. r²SCAN+rVV10 in our DFT code (PAW, 480 eV, dipole correction) relaxed up to 6 Å on each side of the interface, and the same atoms of each slab alone, for up to three pairs of endings. The values are those of the pair with the highest work of separation less the cost of its two cuts, which is the potential's less what the bare slabs gain in DFT. Band edges are those of the unstrained bulk crystals in HSE06, plus any spin–orbit shift from r²SCAN in VASP, lined up by the atoms' potentials in each slab's middle, and followed to the interface along any field there.", "check_against_measurements": {"summary": "The valence offsets were compared with published measurements on 103 pairs, whatever face was measured, and the conduction offsets on 40, many of them derived from measured gaps. They were 0.91 and 0.93 eV off (root mean square). Half of the valence offsets were within 0.38 eV, but 19 missed by over 1 eV, and the worst by 3.9 eV. Sorted afterwards, those with a face that is said to be made neutral by a partly filled plane, or with a warning of a field, did no better than predicting no change, and those with a gap of over 6 eV were about 1.2 eV off. The work and the dipole are unchecked. About a fifth of the library was added after this comparison: most of its magnets, ordered alloys and semimetals, every crystal of over 24 atoms, and those with Pr, Nd or a noble gas.", "properties": {"valence offset": {"bar": "missed, with a mean error in a change of 0.92 eV, against a bar of 0.35 and 1.76 for predicting no change", "least_change_taken_as_resolved": "0.95 eV"}, "conduction offset": {"bar": "missed, with a mean error in a change of 0.70 eV, against a bar of 0.35 and 1.42 for predicting no change", "least_change_taken_as_resolved": "0.95 eV"}}}, "known_limit": "Our DFT code often warns that a k-mesh, which is shifted off Γ, lacks the crystal's symmetry. For 107 bulk crystals with that warning, the HSE06 gaps were within 0.1 eV of VASP's. Its effect on the slabs is untested.", "warnings": ["Nothing tests how far the two crystals would react in time, or whether this interface could be grown. Other faces, endings or oxygen contents can give very different values."], "caution": "Some of these results are doubtful; see the notes after them.", "substrate": {"formula": "La2Zr2O7", "space_group": "Fd-3m", "lattice_lengths_A": [10.784, 10.784, 10.784], "face": "(110)", "cells_in_the_ending": 1, "outer_planes_before_relaxing": "O₂, LaZr at 0.3 Å, O₂ at 0.7 Å, La₂Zr₂O₆ at 2.2 Å (the cut goes through a plane of O₄, and leaves it partly filled, with O₂)", "on_the_relaxed_bare_face": "each element's outermost atom lies at a depth of 0.0 Å for O, 0.2 Å for La and 0.3 Å for Zr", "hse06_gap_eV": 5.55, "r2scan_rvv10_gap_without_spin_orbit_coupling_eV": 4.49, "spin_orbit_coupling_included": true, "bare_ionisation_energy_eV": 6.65, "bare_electron_affinity_eV": 1.1}, "film": {"formula": "InSb", "space_group": "F-43m", "lattice_lengths_A": [6.528, 6.528, 6.528], "face": "(110)", "cells_in_the_ending": 1, "outer_planes_before_relaxing": "InSb, InSb at 2.3 Å", "on_the_relaxed_bare_face": "each element's outermost atom lies at a depth of 0.0 Å for Sb and 0.9 Å for In", "note": "The lattice lengths are the unstrained crystal's, and the bare levels the strained film's.", "hse06_gap_eV": 0.09, "r2scan_rvv10_gap_without_spin_orbit_coupling_eV": 0.09, "spin_orbit_coupling_included": true, "bare_ionisation_energy_eV": 4.45, "bare_electron_affinity_eV": 4.36}, "fit": "3 cells of InSb(110) on 1 of La₂Zr₂O₇(110), with [1-1-2] along [1-10], in 82.2 Å² and 170 atoms; the film is strained by −4.6% and −4.6% in the plane and +4.0% along its normal", "values": {"valence_offset_eV": 3.35, "conduction_offset_eV": -2.11, "work_of_separation_J_per_m2": 0.4, "shortest_distance_across_A": 2.14, "interface_dipole_eV": 1.15, "alignment": "straddling (type I), with the lower conduction edge in InSb and the higher valence edge in InSb"}, "standard_errors": {}, "definitions": {"valence_offset_eV": "The film's valence edge less the substrate's.", "conduction_offset_eV": "The film's conduction edge less the substrate's.", "work_of_separation_J_per_m2": "The energy to part the interface into two relaxed slabs, with the film still strained.", "shortest_distance_across_A": "The shortest distance between an atom of the substrate and one of the film.", "interface_dipole_eV": "How far joining raises the film's levels against the substrate's, from where a common vacuum level puts them."}, "search": ["the learned potential PET-MAD, with D3's dispersion, relaxed 32 placings, and has a work of separation of 0.39 J/m² for this one", "La₂Zr₂O₇ ends, before relaxing and in one cell of its face, in O₂, LaZr at 0.3 Å, O₂ at 0.7 Å, La₂Zr₂O₆ at 2.2 Å (the cut goes through a plane of O₄, and leaves it partly filled, with O₂)", "InSb ends, before relaxing and in one cell of its face, in InSb, InSb at 2.3 Å"], "other_endings": [], "bonding": "shortest distance across 2.14 Å (In–O, the film's atom first); contacts within 1.17 times their covalent radii and 0.7 Å of both atoms' shortest: In–O 1.2 per nm² at 2.14 Å, Sb–Zr 1.2 per nm² at 3.40 Å, Sb–La 1.2 per nm² at 3.54 Å", "structure": {"cell_A": [[7.625, 0.0, 0.0], [0.0, 10.784, 0.0], [0.0, 0.0, 57.6]], "symbols": "O O La Zr O O La La Zr Zr O O O O O O O O O O La La Zr Zr O O O O La La Zr Zr O O O O O O O O O O La La Zr Zr O O O O La La Zr Zr O O O O O O O O O O La La Zr Zr O O O O La La Zr Zr O O O O O O O O O O La La Zr Zr O O O O La La Zr Zr O O O O O O O O La Zr O O In Sb In Sb In Sb In Sb In Sb In Sb In Sb In Sb In Sb In Sb In Sb In Sb In Sb In Sb In Sb In Sb In Sb In Sb In Sb In Sb In Sb In Sb In Sb In Sb In Sb In Sb In Sb In Sb In Sb In Sb", "substrate_atoms": 110, "positions_from_the_learned_potential_A": [[5.93, 8.13, 6.9], [1.7, 8.14, 6.9], [3.81, 9.62, 7.13], [7.62, 9.26, 7.22], [1.49, 0.01, 7.45], [6.13, 0.01, 7.45], [1.93, 6.74, 8.9], [5.7, 6.74, 8.9], [1.81, 1.2, 9.07], [5.82, 1.2, 9.07], [3.81, 8.34, 8.94], [0.0, 5.55, 9.05], [0.0, 2.13, 8.99], [3.81, 0.68, 8.77], [0.0, 8.57, 9.06], [3.81, 5.23, 8.98], [1.6, 10.75, 10.59], [2.25, 2.71, 10.44], [5.37, 2.71, 10.44], [6.03, 10.75, 10.59], [7.62, 4.05, 10.74], [3.81, 9.31, 10.98], [7.62, 9.36, 10.97], [3.81, 4.12, 10.75], [6.03, 8.11, 11.23], [5.38, 5.39, 11.26], [2.24, 5.39, 11.25], [1.6, 8.11, 11.23], [5.72, 1.35, 12.79], [1.91, 1.35, 12.79], [5.72, 6.74, 12.79], [1.91, 6.74, 12.79], [0.0, 2.7, 12.79], [3.81, 0.0, 12.79], [3.81, 7.63, 12.79], [0.0, 5.85, 12.79], [3.81, 3.16, 12.79], [0.0, 10.32, 12.79], [5.39, 5.39, 14.37], [6.05, 8.09, 14.37], [1.58, 8.09, 14.37], [2.23, 5.39, 14.37], [3.81, 9.44, 14.69], [0.0, 4.04, 14.69], [3.81, 4.04, 14.69], [0.0, 9.44, 14.69], [2.23, 2.7, 15.02], [1.58, 0.0, 15.02], [6.05, 0.0, 15.02], [5.39, 2.7, 15.02], [1.91, 6.74, 16.6], [5.72, 6.74, 16.6], [1.91, 1.35, 16.6], [5.72, 1.35, 16.6], [3.81, 8.09, 16.6], [0.0, 5.39, 16.6], [0.0, 2.23, 16.6], [3.81, 0.46, 16.6], [0.0, 8.55, 16.6], [3.81, 4.93, 16.6], [1.58, 0.0, 18.18], [2.23, 2.7, 18.18], [5.39, 2.7, 18.18], [6.05, 0.0, 18.18], [0.0, 4.04, 18.51], [3.81, 9.44, 18.51], [0.0, 9.44, 18.51], [3.81, 4.04, 18.51], [6.05, 8.09, 18.83], [5.39, 5.39, 18.83], [2.23, 5.39, 18.83], [1.58, 8.09, 18.83], [5.72, 1.35, 20.41], [1.91, 1.35, 20.41], [5.72, 6.74, 20.41], [1.91, 6.74, 20.41], [0.0, 2.7, 20.41], [3.81, 0.0, 20.41], [3.81, 7.63, 20.41], [0.0, 5.85, 20.41], [3.81, 3.16, 20.41], [0.0, 10.32, 20.41], [5.39, 5.41, 21.98], [6.05, 8.14, 21.89], [1.59, 8.11, 21.99], [2.28, 5.4, 21.93], [3.86, 9.29, 22.23], [7.61, 4.07, 22.44], [3.83, 4.11, 22.44], [7.61, 9.38, 22.27], [2.23, 2.74, 22.74], [1.61, 10.76, 22.65], [5.99, 10.77, 22.6], [5.39, 2.72, 22.71], [1.97, 6.75, 24.18], [5.7, 6.65, 24.44], [1.8, 1.27, 24.13], [5.8, 1.22, 24.14], [4.0, 8.32, 24.28], [0.02, 5.54, 24.15], [7.61, 2.17, 24.23], [3.8, 0.85, 24.52], [7.46, 8.56, 24.16], [3.83, 5.19, 24.22], [1.49, 0.06, 25.76], [6.15, 10.7, 25.63], [3.71, 9.72, 26.14], [0.06, 9.33, 25.98], [6.1, 8.12, 26.68], [1.79, 8.19, 25.95], [0.45, 3.88, 49.85], [0.34, 1.26, 50.7], [3.79, 4.22, 48.07], [6.44, 5.04, 47.94], [0.05, 4.18, 45.6], [0.13, 1.42, 45.6], [3.86, 4.18, 43.2], [6.48, 5.02, 43.2], [0.05, 4.18, 40.8], [0.13, 1.42, 40.8], [3.86, 4.18, 38.4], [6.48, 5.02, 38.4], [0.05, 4.18, 36.0], [0.13, 1.42, 36.0], [3.86, 4.18, 33.6], [6.48, 5.02, 33.6], [7.56, 4.31, 31.05], [0.02, 1.54, 31.32], [4.24, 3.99, 29.32], [6.71, 4.74, 28.37], [2.99, 7.48, 49.85], [2.89, 4.86, 50.7], [6.33, 7.81, 48.07], [1.36, 8.63, 47.94], [2.59, 7.78, 45.6], [2.67, 5.02, 45.6], [6.4, 7.78, 43.2], [1.4, 8.61, 43.2], [2.59, 7.78, 40.8], [2.67, 5.02, 40.8], [6.4, 7.78, 38.4], [1.4, 8.61, 38.4], [2.59, 7.78, 36.0], [2.67, 5.02, 36.0], [6.4, 7.78, 33.6], [1.4, 8.61, 33.6], [2.68, 7.86, 31.27], [2.61, 5.07, 31.27], [6.62, 7.5, 28.68], [1.73, 8.42, 28.72], [5.53, 0.29, 49.85], [5.43, 8.45, 50.7], [1.25, 0.62, 48.07], [3.9, 1.44, 47.94], [5.13, 0.59, 45.6], [5.21, 8.61, 45.6], [1.32, 0.59, 43.2], [3.94, 1.42, 43.2], [5.13, 0.59, 40.8], [5.21, 8.61, 40.8], [1.32, 0.59, 38.4], [3.94, 1.42, 38.4], [5.13, 0.59, 36.0], [5.21, 8.61, 36.0], [1.32, 0.59, 33.6], [3.94, 1.42, 33.6], [5.06, 0.51, 31.16], [5.37, 8.54, 31.08], [1.65, 0.28, 29.51], [4.05, 1.34, 28.63]], "relaxed_positions_A": [[5.93, 8.13, 6.9], [1.7, 8.14, 6.9], [3.81, 9.62, 7.13], [7.62, 9.26, 7.22], [1.49, 0.01, 7.45], [6.13, 0.01, 7.45], [1.93, 6.74, 8.9], [5.7, 6.74, 8.9], [1.81, 1.2, 9.07], [5.82, 1.2, 9.07], [3.81, 8.34, 8.94], [0.0, 5.55, 9.05], [0.0, 2.13, 8.99], [3.81, 0.68, 8.77], [0.0, 8.57, 9.06], [3.81, 5.23, 8.98], [1.6, 10.75, 10.59], [2.25, 2.71, 10.44], [5.37, 2.71, 10.44], [6.03, 10.75, 10.59], [7.62, 4.05, 10.74], [3.81, 9.31, 10.98], [7.62, 9.36, 10.97], [3.81, 4.12, 10.75], [6.03, 8.11, 11.23], [5.38, 5.39, 11.26], [2.24, 5.39, 11.25], [1.6, 8.11, 11.23], [5.72, 1.35, 12.79], [1.91, 1.35, 12.79], [5.72, 6.74, 12.79], [1.91, 6.74, 12.79], [0.0, 2.7, 12.79], [3.81, 0.0, 12.79], [3.81, 7.63, 12.79], [0.0, 5.85, 12.79], [3.81, 3.16, 12.79], [0.0, 10.32, 12.79], [5.39, 5.39, 14.37], [6.05, 8.09, 14.37], [1.58, 8.09, 14.37], [2.23, 5.39, 14.37], [3.81, 9.44, 14.69], [0.0, 4.04, 14.69], [3.81, 4.04, 14.69], [0.0, 9.44, 14.69], [2.23, 2.7, 15.02], [1.58, 0.0, 15.02], [6.05, 0.0, 15.02], [5.39, 2.7, 15.02], [1.91, 6.74, 16.6], [5.72, 6.74, 16.6], [1.91, 1.35, 16.6], [5.72, 1.35, 16.6], [3.81, 8.09, 16.6], [0.0, 5.39, 16.6], [0.0, 2.23, 16.6], [3.81, 0.46, 16.6], [0.0, 8.55, 16.6], [3.81, 4.93, 16.6], [1.58, 0.0, 18.18], [2.23, 2.7, 18.18], [5.39, 2.7, 18.18], [6.05, 0.0, 18.18], [0.0, 4.04, 18.51], [3.81, 9.44, 18.51], [0.0, 9.44, 18.51], [3.81, 4.04, 18.51], [6.05, 8.09, 18.83], [5.39, 5.39, 18.83], [2.23, 5.39, 18.83], [1.58, 8.09, 18.83], [5.72, 1.35, 20.41], [1.91, 1.35, 20.41], [5.72, 6.74, 20.41], [1.91, 6.74, 20.41], [0.0, 2.7, 20.41], [3.81, 0.0, 20.41], [3.81, 7.63, 20.41], [0.0, 5.85, 20.41], [3.81, 3.16, 20.41], [0.0, 10.32, 20.41], [5.4, 5.41, 22.0], [6.04, 8.11, 21.95], [1.59, 8.1, 22.01], [2.26, 5.38, 21.93], [3.83, 9.34, 22.27], [7.64, 4.03, 22.45], [3.82, 4.09, 22.43], [7.61, 9.37, 22.26], [2.25, 2.71, 22.75], [1.59, 10.74, 22.66], [6.0, 10.76, 22.6], [5.39, 2.71, 22.7], [1.96, 6.73, 24.21], [5.7, 6.65, 24.23], [1.81, 1.24, 24.15], [5.8, 1.22, 24.12], [3.97, 8.28, 24.28], [0.02, 5.51, 24.16], [7.61, 2.15, 24.21], [3.8, 0.71, 24.43], [7.47, 8.56, 24.18], [3.82, 5.16, 24.22], [1.5, 0.06, 25.8], [6.16, 10.72, 25.63], [3.77, 9.65, 26.14], [0.06, 9.33, 25.98], [6.08, 8.23, 26.78], [1.78, 8.17, 26.0], [0.5, 3.91, 49.89], [0.4, 1.29, 50.75], [3.84, 4.25, 48.12], [6.49, 5.07, 47.98], [0.1, 4.21, 45.64], [0.18, 1.46, 45.64], [3.91, 4.21, 43.24], [6.54, 5.05, 43.24], [0.1, 4.21, 40.84], [0.18, 1.46, 40.84], [3.91, 4.21, 38.44], [6.54, 5.05, 38.44], [0.1, 4.21, 36.04], [0.18, 1.46, 36.04], [3.91, 4.21, 33.64], [6.54, 5.05, 33.64], [7.62, 4.34, 31.1], [0.06, 1.57, 31.36], [4.32, 4.04, 29.33], [6.81, 4.79, 28.41], [3.04, 7.51, 49.89], [2.94, 4.89, 50.75], [6.39, 7.84, 48.12], [1.41, 8.67, 47.98], [2.64, 7.81, 45.64], [2.73, 5.05, 45.64], [6.45, 7.81, 43.24], [1.45, 8.65, 43.24], [2.64, 7.81, 40.84], [2.73, 5.05, 40.84], [6.45, 7.81, 38.44], [1.45, 8.65, 38.44], [2.64, 7.81, 36.04], [2.73, 5.05, 36.04], [6.45, 7.81, 33.64], [1.45, 8.65, 33.64], [2.73, 7.88, 31.32], [2.67, 5.1, 31.3], [6.67, 7.56, 28.73], [1.77, 8.49, 28.8], [5.59, 0.32, 49.89], [5.48, 8.48, 50.75], [1.3, 0.65, 48.12], [3.95, 1.48, 47.98], [5.18, 0.62, 45.64], [5.27, 8.65, 45.64], [1.37, 0.62, 43.24], [4.0, 1.46, 43.24], [5.18, 0.62, 40.84], [5.27, 8.65, 40.84], [1.37, 0.62, 38.44], [4.0, 1.46, 38.44], [5.18, 0.62, 36.04], [5.27, 8.65, 36.04], [1.37, 0.62, 33.64], [4.0, 1.46, 33.64], [5.1, 0.56, 31.17], [5.41, 8.58, 31.12], [1.71, 0.37, 29.51], [4.13, 1.38, 28.62]], "largest_force_eV_per_A": 0.073}, "notes_on_the_results": {"warnings": ["La₂Zr₂O₇'s bare levels, and so the dipole, are those of its partly filled plane, and may be far from a real surface's. So may the line-up, where the crystals hardly bond.", "r²SCAN inverts InSb's bands, at least with spin–orbit coupling, so its shifts are those of its p and s levels at Γ, which were told apart once beforehand. Its edges are less sure for that."]}, "run_times": ["structure search with the learned potential PET-MAD and D3 (170 atoms): 531 s on 16 vCPUs (AMD EPYC).", "r²SCAN+rVV10 potentials and edges of a bulk crystal in our DFT code, 2 runs (2 to 22 atoms): 5 to 9 s each on 16 vCPUs (AMD EPYC).", "HSE06 band edges of a bulk crystal in our DFT code (22 atoms): 13 s on 60 vCPUs (AMD EPYC).", "HSE06 band edges of a bulk crystal in our DFT code (2 atoms): 6 s on 16 vCPUs (AMD EPYC).", "r²SCAN+rVV10 relaxation of a slab in our DFT code, 3 runs (60 to 170 atoms): 60 to 2,045 s each on 16 vCPUs (AMD EPYC, Intel Xeon).", "r²SCAN+rVV10 single point of a slab in our DFT code, 3 runs (60 to 170 atoms): 43 to 300 s each on 16 vCPUs (AMD EPYC, Intel Xeon)."]}